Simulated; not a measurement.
{"step": "SiBrI3* → SiBrI2* + I*", "face": "HfSi(210)", "method": "r²SCAN+rVV10 single points in two plane-wave PAW programs, our DFT code and VASP 6.6.1 (at 600 eV, mostly on its GW or hard potentials, with real-space projectors and from a rough start in RPBE), on a saddle and the minima on its two sides, as rev-vdW-DF2 made them from a learned potential's path. They share the slab of 48 atoms, the k-mesh and the smearing. Both values are without spin, so that they can be compared. rev-vdW-DF2 found no moment at the saddle, though r²SCAN may have a lower, magnetic state. The minima needn't be the lowest states of the reactants and products, and a star marks what is adsorbed. This tests the programs, and says nothing of the functional's own error.", "bonded": {"before": "Br to 1 Hf; Si to 1 Si; I to 1 Hf; I to 2 Hf (×2)", "top": "Br to 1 Hf; Si to 1 Si; I to 1 Hf; I to 2 Hf (×2)", "after": "Br to 1 Hf; Si to 1 Si; I to 1 Hf; I to 2 Hf (×2)"}, "top_above_the_minimum_before_it_eV": {"our DFT code": 0.063, "VASP": 0.062, "difference": "0.001 eV, of values near zero"}, "top_above_the_minimum_after_it_eV": {"our DFT code": 0.039, "VASP": 0.041, "difference": "0.002 eV, of values near zero"}, "run_times": ["r²SCAN+rVV10 single point on a slab in our DFT code, with a search for lower electronic states, 3 runs (53 atoms): 131 to 256 s each on 16 vCPUs (Intel Xeon)."]}